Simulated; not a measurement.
{"formula": "Y2SiO4S", "space_group": "Pbcm", "property": "phonon spectrum", "method": {"name": "harmonic phonons by finite displacements in r²SCAN", "program": "The DFT code for the forces and phonopy 4.13 for the interpolation, with our own scripts for the force constants and sums", "known_error": "In our tests of r²SCAN on insulators without moments, the highest optical frequency at Γ, without any longitudinal shift, was typically 1.3% from the measured one (91 crystals) and the entropy at 298 K 1.2% (62), with nine in ten within about 6 and 4%, but one soft polar mode was 30% too low."}, "notes": ["The force constants are from frozen waves at 8 distinct wavevectors, on a superlattice that is at least 12 Å across.", "The LO–TO splitting is from Born charges and ε∞ found by perturbation theory with r²SCAN.", "The optical frequencies at Γ are without the shift of the longitudinal modes.", "The sums over the modes are given whether or not the crystal survives to each temperature, and leave out anharmonicity and thermal expansion.", "An instability between the calculated wavevectors could be missed, as could a weak one to a uniform strain.", "The Debye temperature is that of a Debye spectrum with the same mean frequency, and can lie far from the usual one, which rests on the sound waves.", "The dispersion's lines are in the reciprocal axes of the conventional cell, and run from Γ up to the wave that doubles the primitive cell. A point with * is interpolated, which is least sure for the lowest branches, and can make a real mode imaginary. At ζ = 0 the longitudinal modes have their shift for that direction. Only the lowest and the highest modes are listed, and … stands for the rest.", "Wavevectors q are in the reciprocal axes of the conventional cell.", "The remaining notes are on the crystal's structure and ground state.", "The gap in r²SCAN is typically 20 to 30% too narrow, by our tests."], "structure": {"cell": {"a": 6.061, "b": 6.916, "c": 10.669}, "sites": [["Y", "4c", 0.1141, 0.25, 0], ["Y", "4d", 0.348, 0.529, 0.25], ["Si", "4c", 0.6192, 0.25, 0], ["O", "8e", 0.2184, 0.5679, 0.0289], ["O", "8e", 0.4575, 0.2383, 0.6218], ["S", "4d", 0.0353, 0.8278, 0.25]], "relaxed_in": "r²SCAN", "starting_structure": "a guess, made by putting other elements into another crystal's structure, and relaxing or resizing it with learned potentials"}, "values": {"has_imaginary_modes": false, "highest_frequency_cm-1": 1024, "optical_frequencies_at_gamma_cm-1": [79, 81, 81, 97, 97, 107, 110, 117, 126, 132, 144, 147, 154, 154, 157, 175, 177, 177, 177, 180, 182, 192, 198, 198, 206, 217, 221, 222, 224, 224, 231, 240, 241, 245, 247, 250, 253, 259, 265, 268, 270, 280, 282, 283, 284, 290, 290, 296, 310, 315, 320, 322, 322, 333, 350, 352, 354, 354, 365, 385, 409, 431, 442, 446, 455, 464, 479, 495, 522, 528, 529, 541, 552, 562, 567, 571, 591, 854, 859, 863, 868, 869, 877, 878, 903, 934, 941, 942, 943, 949, 957, 957, 994], "highest_longitudinal_frequency_at_gamma_cm-1": 1017, "frequencies_at_zone_boundary_cm-1": {"q = (0, 0, 1/2)": [54, 54, 55, 55, 75, 75, 107, 107, 110, 110, 124, 124, 125, 125, 149, 149, 159, 159, 166, 166, 187, 187, 188, 188, 193, 193, 205, 205, 222, 222, 226, 226, 232, 232, 247, 247, 251, 251, 258, 258, 262, 262, 273, 273, 275, 275, 287, 287, 294, 294, 317, 317, 318, 318, 332, 332, 337, 337, 353, 353, 363, 363, 398, 398, 444, 444, 449, 449, 472, 472, 508, 508, 534, 534, 552, 552, 565, 565, 582, 582, 860, 860, 864, 864, 875, 875, 891, 891, 942, 942, 947, 947, 954, 954, 987, 987], "q = (1/2, 0, 0)": [62, 78, 84, 87, 89, 92, 99, 109, 110, 112, 117, 125, 152, 152, 164, 164, 168, 169, 172, 174, 181, 185, 188, 204, 206, 207, 207, 207, 211, 213, 218, 220, 231, 239, 240, 243, 243, 246, 251, 258, 264, 271, 273, 275, 276, 277, 280, 285, 290, 293, 305, 308, 311, 325, 331, 338, 349, 352, 354, 361, 368, 371, 378, 386, 413, 431, 444, 455, 464, 480, 488, 507, 532, 532, 541, 562, 568, 586, 590, 598, 855, 862, 868, 869, 873, 873, 888, 890, 924, 930, 942, 943, 943, 968, 969, 1024], "q = (1/2, 0, 1/2)": [74, 74, 89, 89, 97, 97, 113, 113, 114, 114, 122, 122, 143, 143, 154, 154, 163, 163, 187, 187, 190, 190, 195, 195, 203, 203, 208, 208, 218, 218, 224, 224, 227, 227, 244, 244, 245, 245, 258, 258, 260, 260, 270, 270, 277, 277, 282, 282, 292, 292, 297, 297, 319, 319, 338, 338, 347, 347, 359, 359, 375, 375, 378, 378, 430, 430, 442, 442, 475, 475, 494, 494, 537, 537, 548, 548, 580, 580, 592, 592, 860, 860, 866, 866, 879, 879, 884, 884, 929, 929, 936, 936, 960, 960, 992, 992], "q = (0, 1/2, 0)": [80, 80, 89, 89, 105, 105, 126, 126, 129, 129, 139, 139, 139, 139, 149, 149, 151, 151, 157, 157, 167, 167, 184, 184, 188, 188, 202, 202, 207, 207, 223, 223, 241, 241, 243, 243, 252, 252, 257, 257, 273, 273, 276, 276, 281, 281, 284, 284, 296, 296, 302, 302, 308, 308, 321, 321, 324, 324, 355, 355, 370, 370, 385, 385, 454, 454, 474, 474, 476, 476, 502, 502, 523, 523, 551, 551, 566, 566, 581, 581, 858, 858, 866, 866, 877, 877, 921, 921, 933, 933, 948, 948, 950, 950, 979, 979], "q = (0, 1/2, 1/2)": [90, 90, 90, 90, 105, 105, 105, 105, 131, 131, 131, 131, 144, 144, 144, 144, 168, 168, 168, 168, 181, 181, 181, 181, 193, 193, 193, 193, 217, 217, 217, 217, 234, 234, 234, 234, 262, 262, 262, 262, 266, 266, 266, 266, 289, 289, 289, 289, 292, 292, 292, 292, 316, 316, 316, 316, 336, 336, 336, 336, 380, 380, 380, 380, 464, 464, 464, 464, 488, 488, 488, 488, 539, 539, 539, 539, 574, 574, 574, 574, 861, 861, 861, 861, 896, 896, 896, 896, 941, 941, 941, 941, 968, 968, 968, 968], "q = (1/2, 1/2, 0)": [92, 92, 100, 100, 103, 103, 119, 119, 126, 126, 137, 137, 149, 149, 152, 152, 161, 161, 178, 178, 186, 186, 187, 187, 201, 201, 213, 213, 223, 223, 229, 229, 238, 238, 245, 245, 250, 250, 252, 252, 263, 263, 274, 274, 282, 282, 282, 282, 291, 291, 300, 300, 307, 307, 325, 325, 330, 330, 350, 350, 360, 360, 376, 376, 450, 450, 460, 460, 461, 461, 492, 492, 533, 533, 565, 565, 571, 571, 587, 587, 857, 857, 868, 868, 876, 876, 896, 896, 924, 924, 942, 942, 962, 962, 988, 988], "q = (1/2, 1/2, 1/2)": [95, 95, 95, 95, 105, 105, 105, 105, 138, 138, 138, 138, 156, 156, 156, 156, 170, 170, 170, 170, 190, 190, 190, 190, 202, 202, 202, 202, 224, 224, 224, 224, 245, 245, 245, 245, 251, 251, 251, 251, 266, 266, 266, 266, 282, 282, 282, 282, 298, 298, 298, 298, 313, 313, 313, 313, 338, 338, 338, 338, 370, 370, 370, 370, 456, 456, 456, 456, 476, 476, 476, 476, 549, 549, 549, 549, 580, 580, 580, 580, 862, 862, 862, 862, 887, 887, 887, 887, 932, 932, 932, 932, 976, 976, 976, 976]}, "dispersion_cm-1": {"(ζ, 0, 0)": {"ζ = 0": [0, 0, 0, 79, 81, 81, 97, 97, 107, 110, 117, 126, 141, 144, 147, 154, 154, "…", 943, 949, 957, 994, 1017], "ζ = 1/4*": [46, 52, 68, 76, 87, 88, 98, 102, 113, 123, 128, 129, 136, 142, 146, "…", 946, 949, 960, 980, 1021], "ζ = 1/2": [62, 78, 84, 87, 89, 92, 99, 109, 110, 112, 117, 125, 152, 152, 164, "…", 943, 943, 968, 969, 1024]}, "(0, ζ, 0)": {"ζ = 0": [0, 0, 0, 79, 81, 93, 97, 97, 107, 110, 117, 129, 132, 144, 148, 154, 154, "…", 943, 949, 957, 957, 1002], "ζ = 1/4*": [44, 48, 83, 96, 104, 106, 107, 108, 108, 114, 122, 130, 134, 141, 143, "…", 947, 950, 953, 965, 993], "ζ = 1/2": [80, 80, 89, 89, 105, 105, 126, 126, 129, 129, 139, 139, 139, 139, 149, 149, 151, 151, 157, 157, 167, 167, 184, 184, 188, 188, 202, 202, 207, 207, "…", 921, 921, 933, 933, 948, 948, 950, 950, 979, 979]}, "(0, 0, ζ)": {"ζ = 0": [0, 0, 0, 81, 81, 83, 97, 97, 107, 110, 117, 126, 132, 144, 147, 154, 157, "…", 949, 957, 957, 977, 994], "ζ = 1/4*": [27, 28, 52, 74, 80, 81, 86, 101, 110, 116, 119, 124, 129, 141, 148, "…", 951, 953, 956, 981, 992], "ζ = 1/2": [54, 54, 55, 55, 75, 75, 107, 107, 110, 110, 124, 124, 125, 125, 149, 149, 159, 159, 166, 166, 187, 187, 188, 188, 193, 193, 205, 205, 221, 221, "…", 891, 891, 942, 942, 947, 947, 954, 954, 987, 987]}}, "density_of_states": {"bin_width_cm-1": 100, "percent_of_modes": [5, 21, 26, 14, 8, 9, 0, 0, 8, 9, 0]}, "mean_frequency_cm-1": 389, "mean_frequency_by_element_cm-1": {"Y": 173, "Si": 595, "O": 486, "S": 226}, "debye_temperature_of_the_mean_frequency_K": 746, "widest_gap_cm-1": 256, "branch_groups": [{"branches": 80, "range_cm-1": [0, 598], "kinetic_energy_percent": {"O": 46, "Y": 30, "S": 15}}, {"branches": 16, "range_cm-1": [854, 1024], "kinetic_energy_percent": {"O": 68, "Si": 32}}], "zero_point_energy_meV_per_atom": 72.3, "vibrational_free_energy_meV_per_atom": {"50 K": 72, "100 K": 71, "200 K": 62, "298 K": 46, "600 K": -39, "1000 K": -205}, "vibrational_entropy_J_per_K_mol_atoms": {"50 K": 1.0, "100 K": 4.5, "200 K": 12.5, "298 K": 19.2, "600 K": 33.7, "1000 K": 45.7}, "isochoric_heat_capacity_J_per_K_mol_atoms": {"50 K": 2.6, "100 K": 8.0, "200 K": 15.0, "298 K": 18.5, "600 K": 22.7, "1000 K": 24.0}, "isochoric_specific_heat_at_298_K_J_per_g_K": 0.49, "mean_on_site_force_constant_N_per_m": {"Y": 189, "Si": 746, "O": 284, "S": 110}, "rms_displacement_along_one_axis_at_298_K_Å": {"Y": 0.07, "Si": 0.06, "O": 0.076, "S": 0.092}, "rms_displacement_along_one_axis_at_0_K_Å": {"Y": 0.036, "Si": 0.039, "O": 0.054, "S": 0.053}, "rms_displacement_by_axis_at_298_K_Å": {"Y": {"a": 0.069, "b": 0.065, "c": 0.074}, "Si": {"a": 0.058, "b": 0.061, "c": 0.06}, "O": {"a": 0.075, "b": 0.076, "c": 0.077}, "S": {"a": 0.093, "b": 0.103, "c": 0.079}}}, "ground_state": {"method": "r²SCAN", "program": "dft", "energy_above_hull_meV_per_atom": 0, "magnetic_order": "none"}, "notes_on_the_results": {"notes": ["The zone's boundary is listed only where a wave doubles the cell. The softest mode there has 59% of its kinetic energy on Y, 19% on O and 13% on S, and moves the atoms mostly along b."]}, "run_times": {"this_property": ["r²SCAN single point, 119 runs: from 12 s (32 atoms, 64 k-points) to 63 s (64 atoms, 32 k-points) on 16 vCPUs (AMD EPYC), summing to 77 min.", "r²SCAN DFPT permittivity and Born charges with their ground state (32 atoms, 24 k-points, further k-points of its own for the field's response): 68 s on 16 vCPUs (AMD EPYC).", "phonopy, phonon spectrum and thermal properties from given force constants (32 atoms): 5 s on 4 vCPUs (AMD EPYC).", "phonopy, phonon density of states from given force constants (32 atoms): 2 s on 4 vCPUs (AMD EPYC).", "phonopy, phonon dispersion from given force constants (32 atoms): 2 s on 4 vCPUs (AMD EPYC).", "Together these used 21 vCPU-hours."]}}